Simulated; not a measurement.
{"formula": "RbAuNpS3", "space_group": "Cmcm", "property": "effective masses", "method": {"name": "r²SCAN+rVV10 without spin–orbit coupling or phonons, as the bare bands' conductivity masses, averaged over each edge's carriers at 300 K", "program": "The DFT code and BoltzTraP2 26.3.1", "known_error": "We have no test on magnets or on bands as narrow as its electrons', whose masses depend strongly on the functional, and whose real carriers often hop as small polarons."}, "notes": ["A carrier's mass is the harmonic mean over directions.", "The distance to the next band is the least at one k-point, among the states within 0.1 eV of the edge.", "A density-of-states mass is that of one band with both spins which would hold as many carriers.", "The moments are held in their order, which a real crystal may have lost at 300 K. Another order, even of nearly the same energy, can halve or double a heavy mass.", "In reality an actinide's 5f bands are much changed by spin–orbit coupling and by correlation, which are left out, so the figures for any edge that is made of them are only a rough guide.", "Coordinates of k are in the reciprocal axes of the conventional cell.", "The remaining notes are on the crystal's structure and ground state.", "A partly filled 5f shell has several states in r²SCAN, and a calculation can end in one that is up to 0.1 eV per atom above the lowest, with another gap and another ranking of the magnetic orders.", "The ground state's moments on neptunium are the spins alone, without the orbital moments that spin–orbit coupling brings. The real moments on neptunium, and their order, may be quite different, or they may vanish.", "r²SCAN puts the filled 5f levels of neptunium too high and the empty ones too low, so the real gap may be much wider than r²SCAN's.", "The ground state leaves out spin–orbit coupling, which may narrow its gap.", "r²SCAN+rVV10 can choose the wrong magnetic order, or give one to a crystal that really has none."], "caution": "Some of these results are doubtful; see the notes after them.", "structure": {"cell": {"a": 4.066, "b": 14.463, "c": 10.337}, "sites": [["Rb", "4c", 0, 0.2594, 0.25], ["Au", "4c", 0, 0.5538, 0.25], ["Np", "4a", 0, 0, 0], ["S", "4c", 0, 0.941, 0.25], ["S", "8f", 0, 0.3759, 0.5387]], "relaxed_in": "r²SCAN+rVV10", "starting_structure": "a guess, made by putting other elements into another crystal's structure, and relaxing or resizing it with learned potentials"}, "values": {"electron_mass_mₑ": 4.2, "electron_masses_by_direction_mₑ": {"along a": 1.8, "along c": 6.4, "along b": 42}, "electron_density_of_states_mass_mₑ": 6.5, "effective_density_of_conduction_states_at_300_K_per_cm3": 4.2e+20, "conduction_bottom_at": "near k = (0.47, 0.15, 0.48)", "distance_to_the_next_conduction_band_of_its_spin_eV": 0.0, "distance_to_the_conduction_bottom_of_the_other_spin_eV": 0.76, "hole_mass_mₑ": 2.4, "hole_masses_by_direction_mₑ": {"along a": 1.5, "along c": 1.9, "along b": 16}, "hole_density_of_states_mass_mₑ": 2.1, "effective_density_of_valence_states_at_300_K_per_cm3": 7.8e+19, "valence_top_at": "zone-boundary point k = (0, 1, 0)", "distance_to_the_next_valence_band_of_its_spin_eV": 0.01, "distance_to_the_valence_top_of_the_other_spin_eV": 0.28}, "ground_state": {"method": "r²SCAN+rVV10", "program": "dft", "energy_above_hull_meV_per_atom": 0, "magnetic_order": "ferromagnetic", "kind_of_order_is_decided_in_this_method": false}, "notes_on_the_results": {"notes": ["Two bands of one spin meet at the conduction bottom, to within 5 meV.", "HSE06 puts the conduction bottom at zone-boundary point k = (0.5, 0.5, 0), so the electrons' masses may differ from these.", "The gap of these bands, 0.88 eV, is well under HSE06's, 1.93, so their edges may be other states than the real ones, or have other shapes.", "The remaining notes are on the crystal's structure and ground state.", "The magnetic order is undecided, since the states that were compared may fill their orbitals differently.", "An earlier run with moments ended about 38 meV per atom below the ground state that is given, in a state of the electrons that the final runs didn't find again. So the crystal's energy is probably too high by about that, and the differences between its magnetic orders are in doubt."]}, "run_times": {"this_property": ["r²SCAN+rVV10 single point with band energies, 7 runs (12 atoms, 144 k-points, spin-polarised): from 2.3 min (bands at 1 k-point) to 4.4 min (bands at 320 k-points) on 16 vCPUs, summing to 24 min.", "BoltzTraP2, band interpolation and Boltzmann transport (12 atoms, 16 bands, 662 irreducible k-points): 16 s on 4 vCPUs (Intel Xeon).", "Together these used 6.4 vCPU-hours."]}}